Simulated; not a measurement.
{"series": "Local modes of Sn_Hf–O_i in monoclinic HfO₂, by charge", "what_changes": "the charge", "about": "These values are gathered from the members' own records, and the series may have further members that aren't given here. A pair of members is compared in the methods that have both. The methods disagree on it if two put it in opposite orders, each by more than any stated margin, and it's otherwise too close to tell if one is within that margin. Signs are counted likewise. A percentage is null where the mean size is within the margin. Agreement between methods doesn't show that they're right.", "quantities": [{"quantity": "the harmonic wavenumber of the highest local vibrational mode of the defect's light atoms and their neighbours, in cm⁻¹", "methods_and_checks": ["Plane-wave PAW DFT in VASP, by finite displacements, in cells of 64 to 224 sites. Each method relaxes the defect itself, on one fixed lattice. A mode counts as local only outside the host's phonon bands, so a defect with none may still vibrate faster than one whose mode lies in a gap between them. Another method's value is for the mode that is highest in r²SCAN, though it may not be that method's own highest. It's r²SCAN's value times their ratio, which may be from a smaller cell or fewer k-points. A small v is a vacancy. For modes of heavier atoms, r²SCAN passed a check against 45 measured lines in semiconductors, with none in an oxide. It found no mode for one. Its harmonic values of the rest were 2.0% off on average and 9% at worst, and its changes between defects in one host were 8% off, with the right sign in 269 of the 270 that were over 3%. HSE06 was about 2% off, and PBEsol and RPBE 3 to 4% too low."], "members": [{"member": "0", "note": "In r²SCAN it lies 11% above the host's phonon bands. The light atom with the largest share is O (50%), which is nearest to O at 1.48 Å and Hf at 2.18 Å.", "r²SCAN": 909.0, "HSE06": 994.0, "PBEsol": 891.0, "RPBE": 864.0}, {"member": "+1", "note": "In r²SCAN it lies 13% above the host's phonon bands. The light atom with the largest share is O (44%), which is nearest to O at 1.40 Å and Hf at 2.15 Å.", "r²SCAN": 923.0, "HSE06": 1065.0, "PBEsol": 919.0, "RPBE": 877.0}, {"member": "+2", "note": "In r²SCAN it lies 2% above the host's phonon bands, but so near them that the longest longitudinal optical waves, which the cell lacks, may reach it. The light atom with the largest share is O (48%), which is nearest to O at 1.45 Å and O at 1.51 Å.", "r²SCAN": 836.0, "HSE06": 960.0, "PBEsol": 843.0, "RPBE": 791.0}], "agreement": {"margin": 10.0, "all methods": {"on_each_member's_sign": {"agree": 3, "disagree": 0}, "on_each_pair's_order": {"agree": 3, "disagree": 0}}, "HSE06 against r²SCAN": {"on_each_member's_sign": {"agree": 3, "disagree": 0}, "on_each_pair's_order": {"agree": 3, "disagree": 0}, "mean_difference": 117.0, "mean_absolute_difference_as_percent_of_the_mean_size": 13.2, "mean_absolute_difference_in_changes_between_members_as_percent_of_their_mean_size": 65.5}, "PBEsol against r²SCAN": {"on_each_member's_sign": {"agree": 3, "disagree": 0}, "on_each_pair's_order": {"agree": 3, "disagree": 0}, "mean_difference": -5.0, "mean_absolute_difference_as_percent_of_the_mean_size": 1.1, "mean_absolute_difference_in_changes_between_members_as_percent_of_their_mean_size": 28.7}, "RPBE against r²SCAN": {"on_each_member's_sign": {"agree": 3, "disagree": 0}, "on_each_pair's_order": {"agree": 3, "disagree": 0}, "mean_difference": -45.3, "mean_absolute_difference_as_percent_of_the_mean_size": 5.1, "mean_absolute_difference_in_changes_between_members_as_percent_of_their_mean_size": 1.1}}}]}